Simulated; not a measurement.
{"formula": "Rb4VSe4", "space_group": "P4_2/nmc", "property": "magnetic ground state among collinear orders", "method": {"name": "r²SCAN+rVV10", "program": "dft", "known_error": "On insulators without a U in our tests, it told rightly whether a magnet has a net moment or is an antiferromagnet in 124 of 135, missed measured ordered moments by 0.4 μB on average, and gave an order to 9 of 22 that really have none. Its competing phases and elements may have used any of our builds. Put on one zero, their energies agreed within 0.13 meV per atom in nine of ten, but about one magnetic run in fifty ended in another state."}, "notes": ["The moments are spins alone, and a site's is that within a sphere whose radius is about 0.4 of its atom's shortest bond.", "Without a U, the gap in r²SCAN+rVV10 of a compound with moments on an open d shell can be several times too narrow."], "caution": "Some of these results are doubtful; see the notes after them.", "structure": {"origin_choice": 2, "cell": {"a": 9.464, "c": 7.148}, "sites": [["Rb", "8g", 0.25, 0.0272, 0.595], ["V", "2a", 0.75, 0.25, 0.75], ["Se", "8g", 0.25, 0.5407, 0.0724]], "relaxed_in": "r²SCAN+rVV10", "starting_structure": "a guess, made by putting other elements into another crystal's structure, and relaxing or resizing it with learned potentials"}, "values": {"magnetic_order": "ferromagnetic", "kind_of_order_is_decided_in_this_method": false, "net_moment_μB_per_formula_unit": 1.0, "magnetisation_T": 0.036, "site_moments_μB": {"V": 0.98}, "list_of_orders": [{"order": "parallel spins", "energy_meV_per_magnetic_atom": 0}, {"order": "spins opposed in none of the V–V pairs at 7.15 Å and half at 7.59 Å", "energy_meV_per_magnetic_atom": 0.4}, {"order": "spins opposed in all of the V–V pairs at 7.15 Å and half at 7.59 Å", "energy_meV_per_magnetic_atom": 0.5}, {"order": "spins opposed in none of the V–V pairs at 7.15 Å and all at 7.59 Å", "energy_meV_per_magnetic_atom": 1.0}]}, "ground_state": {"method": "r²SCAN+rVV10", "program": "dft", "energy_above_hull_meV_per_atom": 0}, "notes_on_the_results": {"notes": ["By their coarse meshes of k-points, the list's energies can be several meV off.", "The magnetic order is undecided, since the lowest states are too close to rank with confidence. One of them has opposed spins and no net moment, and the values are for another. The spins lie 7.1 Å or more apart and hardly couple, so they would be paramagnetic at all but the lowest temperatures.", "This is the lowest state found from five collinear starts. The list's distances and energies, per V, are from rougher runs with fewer k-points, on the structure relaxed from parallel spins. With the full k-points, and relaxed only where that promised a gain, the best other state lies 0.4 meV per V higher. The gap depends on the order: in r²SCAN+rVV10 and on the same k-points, another state, with opposed spins and no net moment, has a gap that is 0.06 eV wider. The list leaves out the state without moments, which lies at +533."]}}